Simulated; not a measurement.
{"series": "The size of Zn on a site of B in crystals with a gap, at the charge -1", "what_changes": "the host", "about": "These values are gathered from the members' own records, and the series may have further members that aren't given here. A pair of members is compared in the methods that have both. The methods disagree on it if two put it in opposite orders, each by more than any stated margin, and it's otherwise too close to tell if one is within that margin. Signs are counted likewise. A percentage is null where the mean size is within the margin. Agreement between methods doesn't show that they're right.", "quantities": [{"quantity": "the relaxation volume with the Fermi level tied to the valence band's edge, in Å³", "methods_and_checks": ["Plane-wave PAW DFT, from supercells' stresses, with each method on its own lattice. Against measurements, and as a share of their mean size, HSE06 missed the volumes of 12 dopants in Si, Ge, GaAs and diamond by 20% on average, the pressure shifts of 16 levels in Si, Ge, GaAs and InP by 19%, and the traceless dipoles of 6 defects in Si and diamond by 26%, with every clear sign right. Most of those levels' shifts are largely the band's own. No other host was checked, and so no oxide or nitride."], "members": [{"member": "zinc-blende BAs", "HSE06": 14.5, "DD-r²SCAN": 14.2, "r²SCAN": 14.2}, {"member": "zinc-blende BN", "HSE06": 9.9, "DD-r²SCAN": 9.9, "r²SCAN": 10.0}], "agreement": {"margin": 0.7, "all methods": {"on_each_member's_sign": {"agree": 2, "disagree": 0}, "on_each_pair's_order": {"agree": 1, "disagree": 0}}, "DD-r²SCAN against HSE06": {"on_each_member's_sign": {"agree": 2, "disagree": 0}, "on_each_pair's_order": {"agree": 1, "disagree": 0}, "mean_difference": -0.15, "mean_absolute_difference_as_percent_of_the_mean_size": 1.2, "mean_absolute_difference_in_changes_between_members_as_percent_of_their_mean_size": 6.5}, "r²SCAN against HSE06": {"on_each_member's_sign": {"agree": 2, "disagree": 0}, "on_each_pair's_order": {"agree": 1, "disagree": 0}, "mean_difference": -0.1, "mean_absolute_difference_as_percent_of_the_mean_size": 1.6, "mean_absolute_difference_in_changes_between_members_as_percent_of_their_mean_size": 8.7}}}]}